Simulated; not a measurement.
{"series": "Paramagnetic Cd on a site of a group-IV crystal, at the charge -1, with S = 1/2", "what_changes": "the host or the site, and with them perhaps the atom that holds the spin", "about": "These values are gathered from the members' own records, and the series may have further members that aren't given here. A pair of members is compared in the methods that have both. The methods disagree on it if two put it in opposite orders, each by more than any stated margin, and it's otherwise too close to tell if one is within that margin. Signs are counted likewise. A percentage is null where the mean size is within the margin. Agreement between methods doesn't show that they're right.", "quantities": [{"quantity": "the isotropic hyperfine coupling of ¹¹¹Cd, in MHz", "methods_and_checks": ["These are calculated by DFT in VASP, in HSE06, a dielectric-dependent PBE0, r²SCAN and PBEsol, all at HSE06's static structure, with no spin–orbit coupling. Even in the hybrids, a small isotropic part can be off by tens of per cent or more for that reason, as each record's tests on radicals show. Each cell has one k-point. For the same spin density a coupling goes as 1/S. Against measured couplings, HSE06's median error in size was 7% for nuclei other than transition-metal guests' own, which passed our check, and 39% for those, which missed it: d³ and d⁵ ions were too small, and the d⁷ and d⁸ ions of Co, Ni and Cu too large."], "members": [{"member": "Cd_C(-1) in diamond", "HSE06": 328.0, "DD-PBE0": 276.0, "r²SCAN": 310.0, "PBEsol": 108.0}, {"member": "Cd_Ge(-1) in germanium", "note": "its one k-point may be rough; its spin is spread widely", "HSE06": 96.3, "DD-PBE0": 49.5, "r²SCAN": 79.4, "PBEsol": 20.0}, {"member": "Cd_Si(-1) in 4H-SiC", "note": "on the hexagonal site of Si; averaged over more symmetry than its spin has in this cell", "HSE06": 285.0, "DD-PBE0": 236.0, "r²SCAN": 246.0, "PBEsol": 112.0}, {"member": "Cd_Si(-1) in SiGe, ordered as zinc blende (the real alloy is random)", "note": "its one k-point may be rough. In PBEsol this coupling differs between the one k-point and a mesh by 22% of the larger.", "HSE06": 116.0, "DD-PBE0": 68.9, "r²SCAN": 106.0, "PBEsol": 23.6}, {"member": "Cd_Si(-1) in silicon", "note": "its one k-point may be rough. In PBEsol this coupling differs between the one k-point and a mesh by 31% of the larger.", "HSE06": 138.0, "DD-PBE0": 92.7, "r²SCAN": 123.0, "PBEsol": 29.3}], "agreement": {"margin": 1.0, "all methods": {"on_each_member's_sign": {"agree": 5, "disagree": 0}, "on_each_pair's_order": {"agree": 9, "disagree": 1}}, "DD-PBE0 against HSE06": {"on_each_member's_sign": {"agree": 5, "disagree": 0}, "on_each_pair's_order": {"agree": 10, "disagree": 0}, "mean_difference": -48.0, "mean_absolute_difference_as_percent_of_the_mean_size": 24.9, "mean_absolute_difference_in_changes_between_members_as_percent_of_their_mean_size": 2.5}, "r²SCAN against HSE06": {"on_each_member's_sign": {"agree": 5, "disagree": 0}, "on_each_pair's_order": {"agree": 10, "disagree": 0}, "mean_difference": -19.8, "mean_absolute_difference_as_percent_of_the_mean_size": 10.3, "mean_absolute_difference_in_changes_between_members_as_percent_of_their_mean_size": 9.6}, "PBEsol against HSE06": {"on_each_member's_sign": {"agree": 5, "disagree": 0}, "on_each_pair's_order": {"agree": 9, "disagree": 1}, "mean_difference": -134.0, "mean_absolute_difference_as_percent_of_the_mean_size": 69.6, "mean_absolute_difference_in_changes_between_members_as_percent_of_their_mean_size": 58.2}}}, {"quantity": "the net spin in the space that is nearer to the guest than to any other atom, in electrons", "methods_and_checks": ["These are calculated by DFT in VASP, in HSE06, a dielectric-dependent PBE0, r²SCAN and PBEsol, all at HSE06's static structure, with no spin–orbit coupling. Even in the hybrids, a small isotropic part can be off by tens of per cent or more for that reason, as each record's tests on radicals show. Each cell has one k-point. For the same spin density a coupling goes as 1/S. Against measured couplings, HSE06's median error in size was 7% for nuclei other than transition-metal guests' own, which passed our check, and 39% for those, which missed it: d³ and d⁵ ions were too small, and the d⁷ and d⁸ ions of Co, Ni and Cu too large."], "members": [{"member": "Cd_C(-1) in diamond", "HSE06": 0.118, "DD-PBE0": 0.12, "r²SCAN": 0.115, "PBEsol": 0.124}, {"member": "Cd_Ge(-1) in germanium", "note": "its one k-point may be rough; its spin is spread widely", "HSE06": 0.085, "DD-PBE0": 0.067, "r²SCAN": 0.073, "PBEsol": 0.058}, {"member": "Cd_Si(-1) in 4H-SiC", "note": "on the hexagonal site of Si; averaged over more symmetry than its spin has in this cell", "HSE06": 0.076, "DD-PBE0": 0.078, "r²SCAN": 0.076, "PBEsol": 0.08}, {"member": "Cd_Si(-1) in SiGe, ordered as zinc blende (the real alloy is random)", "note": "its one k-point may be rough", "HSE06": 0.106, "DD-PBE0": 0.091, "r²SCAN": 0.092, "PBEsol": 0.077}, {"member": "Cd_Si(-1) in silicon", "note": "its one k-point may be rough", "HSE06": 0.124, "DD-PBE0": 0.113, "r²SCAN": 0.112, "PBEsol": 0.099}], "agreement": {"margin": 0.02, "all methods": {"on_each_member's_sign": {"agree": 5, "disagree": 0}, "on_each_pair's_order": {"agree": 3, "disagree": 0, "too_close_to_tell": 7}}, "DD-PBE0 against HSE06": {"on_each_member's_sign": {"agree": 5, "disagree": 0}, "on_each_pair's_order": {"agree": 5, "disagree": 0, "too_close_to_tell": 5}, "mean_difference": -0.008, "mean_absolute_difference_as_percent_of_the_mean_size": 9.4, "mean_absolute_difference_in_changes_between_members_as_percent_of_their_mean_size": 44.2}, "r²SCAN against HSE06": {"on_each_member's_sign": {"agree": 5, "disagree": 0}, "on_each_pair's_order": {"agree": 4, "disagree": 0, "too_close_to_tell": 6}, "mean_difference": -0.0082, "mean_absolute_difference_as_percent_of_the_mean_size": 8.1, "mean_absolute_difference_in_changes_between_members_as_percent_of_their_mean_size": 28.7}, "PBEsol against HSE06": {"on_each_member's_sign": {"agree": 5, "disagree": 0}, "on_each_pair's_order": {"agree": 3, "disagree": 0, "too_close_to_tell": 7}, "mean_difference": -0.0142, "mean_absolute_difference_as_percent_of_the_mean_size": 17.9, "mean_absolute_difference_in_changes_between_members_as_percent_of_their_mean_size": 78.3}}}]}